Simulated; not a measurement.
{"formula": "Ba3YMnS6", "space_group": "R-3c", "property": "surface energy and work function", "of": {"face": "(0 1 -1 2)", "termination": "half a plane of Mn, with S at 0.27 Å beneath it as cut"}, "method": {"name": "r²SCAN+rVV10 on a slab", "program": "dft"}, "notes": ["The cut leaves half of one plane on each side, and a face that ends in a whole plane can have very different values.", "The cut breaks 16.2 Ba–S (3.18 to 3.31 Å) and 6.1 Mn–S (2.51 Å) bonds per nm², for the two new faces together.", "The slab is bare and stoichiometric. A learned potential (PET-OMat) chose its cut and starting positions, from which r²SCAN+rVV10 relaxed it.", "The remaining notes are on the crystal's structure and ground state.", "Without a U, r²SCAN+rVV10 can turn an insulating sulfide or selenide with moments into a metal, as r²SCAN did GaV₄S₈ in our tests, though most such metals had no gap in HSE06 either.", "r²SCAN+rVV10 can give a metal moments that are too large, or that the real one lacks, and can choose the wrong order."], "caution": "Some of these results are doubtful; see the notes after them.", "values": {"surface_energy_J_per_m2": null, "work_function_eV": null}, "structure": {"cell": {"a": 11.977, "c": 13.544}, "sites": [["Ba", "18e", 0.379, 0, 0.25], ["Y", "6a", 0, 0, 0.25], ["Mn", "6b", 0, 0, 0], ["S", "36f", 0.0275, 0.1787, 0.3873]], "relaxed_in": "r²SCAN+rVV10", "starting_structure": "a guess, made by putting other elements into another crystal's structure, and relaxing or resizing it with learned potentials", "slab": {"atoms": 44, "thickness_A": 11.3, "surface_cell": {"a": 8.26, "b": 11.98, "gamma": 90.0}}}, "ground_state": {"method": "r²SCAN+rVV10", "program": "dft", "energy_above_hull_meV_per_atom": 0, "magnetic_order": "ferromagnetic"}, "notes_on_the_results": {"notes": ["The slab, or the cell that it's set against, may not have kept the crystal's state of spins and orbitals. So its figures are unreliable, and none is given as a value.", "The remaining notes are on the crystal's structure and ground state.", "The Mn ions lie on a symmetry axis and, by a rough count from the net moment, may have their d level partly filled. Uniform strains that split it led to no clearly lower state, but no run started from a Jahn–Teller distortion that alternates from ion to ion. So r²SCAN+rVV10 could have missed a gap that needs such a distortion, or an order of the orbitals or charges.", "The ground state's Fermi level lies about 0.3 eV above a gap of about 0.7 eV, with 2 electrons between them for every 22 atoms, and about 0.3 eV below a gap of about 0.9 eV, with 2 holes between them for every 22 atoms."], "on_the_method": {"known_error": "None applies, since it gives no value."}}, "run_times": {"this_property": ["The learned potential PET-OMat, first guess at the structure, which DFT may not use (22 atoms): 9 s on 4 vCPUs (AMD EPYC).", "The learned potential PET-OMat, screening and relaxations of candidate slabs, 4 runs: from 1.7 min (at most 96 atoms, 1 face) to 6.6 min (at most 96 atoms, 12 faces) on 16 vCPUs (AMD EPYC), summing to 15 min.", "r²SCAN+rVV10 relaxation in a fixed cell, 6 runs (44 atoms, spin-polarised, cell with vacuum): from 1.9 min (20 k-points, 5 steps) to 4.0 min (20 k-points, 6 steps) on 16 vCPUs (AMD EPYC), summing to 19 min.", "r²SCAN+rVV10 relaxation in a fixed cell (88 atoms, 12 k-points, spin-polarised, cell with vacuum, 5 steps): 5.2 min on 32 vCPUs (AMD EPYC).", "r²SCAN+rVV10 single point, 11 runs (spin-polarised): from 72 s (22 atoms, 392 k-points) to 6.4 min (88 atoms, 20 k-points, cell with vacuum) on 16 vCPUs (AMD EPYC), summing to 33 min.", "r²SCAN+rVV10 single point with band energies (44 atoms, 35 k-points, bands at 14 k-points, spin-polarised, cell with vacuum): 3.0 min on 16 vCPUs (AMD EPYC).", "Together these used 21 vCPU-hours.", "These runs were for 7 cuts of its faces together."]}}